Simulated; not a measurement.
{"material": "P6₃/mmc Ti(0001) on Pnma CuSbS₂(001)", "family": "metals on semiconductors and insulators", "design": {"substrate": "CuSbS2", "film": "Ti", "fit": 1}, "method": "One abrupt interface between two stoichiometric slabs in vacuum, at 0 K, with the film strained to the substrate. Indices are on the axes of each space group's standard setting. Each crystal was relaxed beforehand in r²SCAN+rVV10 in VASP. The learned potential PET-MAD ranked its faces and endings, and with D3 chose the arrangement, and but for magnetic metals and some other magnets set the film's thinning and inner displacements and each slab's far face, which DFT holds as they are. r²SCAN+rVV10 in our DFT code (PAW, 480 eV, dipole correction) relaxed up to 6 Å on each side of the interface, and the same atoms of each slab alone, for up to three pairs of endings. The values are those of the pair with the highest work of separation less the cost of its two cuts, which is the potential's less what the bare slabs gain in DFT. Band edges are those of the unstrained bulk crystals in HSE06, plus any spin–orbit shift from r²SCAN in VASP, lined up by the atoms' potentials in each slab's middle, and followed to the interface along any field there.", "check_against_measurements": {"summary": "The barriers were compared with published measurements on 249 pairs, whatever face was measured and with a pair's two barriers related by its measured gap, and were 0.45 eV off for electrons and 0.53 for holes (root mean square), with the largest misses on wide gaps. Their differences between two substrates under one metal beat predicting none, though for electrons only narrowly without the gaps of over 5 eV, but those between two metals on one substrate didn't: they were 0.44 eV off against 0.38, though 70% of those measured at 0.2 eV or more had the right sign. The works were compared with those of 62 pairs, mostly from liquid drops on ceramics or glass and then raised by 28% (the median by which the solid metals' calculated surface energies exceed their liquids' measured surface tensions), and were 0.76 J/m² too high on average, most of all on nitrides, SiC and diamond, and their differences were worse than predicting none (1.04 against 0.54 J/m²). The dipole is unchecked. Where two metals' barriers were calculated to differ by 0.65 eV or more, the measured difference was typically a third of that, so a ranking of metals is the calculation's, and may not hold in real contacts. The 25 electron barriers that were calculated at 0.6 eV or less, with 1.5 eV or more for holes, were 0.5 eV too low on average. About a fifth of the library was added after this comparison: most of its magnets, ordered alloys and semimetals, every crystal of over 24 atoms, and those with Pr, Nd or a noble gas. Eleven electron barriers with those metals, seven of them Cr's, were then 0.77 eV off, or 0.43 without Cr on BN, which was 2.2 eV too low. Three more were stopped unfinished.", "properties": {"electron barrier": {"bar": "missed, with an error in a change of substrate of 0.63 eV, against a bar of 0.40 and 1.31 for predicting no change", "least_change_taken_as_resolved": "0.65 eV"}, "hole barrier": {"bar": "missed, with an error in a change of substrate of 0.80 eV, against a bar of 0.40 and 1.71 for predicting no change", "least_change_taken_as_resolved": "0.8 eV"}}, "failed": {"a barrier's change between two metals on one substrate": "an error of 0.44 eV, against a bar of 0.40 and 0.38 for predicting no change", "work of separation": "an error in a change of 1.04 J/m², against a bar of 0.45 and 0.54 for predicting no change"}}, "known_limit": "Against measurements of liquid metals on crystals with a gap, this method's works of separation did worse than predicting no change. They are those of ideal, clean faces, and can be many times the measured ones, above all on diamond, SiC and nitrides.", "warnings": ["Nothing tests how far the two crystals would react in time, or whether this interface could be grown. Other faces, endings or oxygen contents can give very different values."], "caution": "Some of these results are doubtful; see the notes after them.", "substrate": {"formula": "CuSbS2", "space_group": "Pnma", "lattice_lengths_A": [6.042, 3.769, 14.415], "face": "(001)", "cells_in_the_ending": 1, "outer_planes_before_relaxing": "CuS, S at 1.2 Å, Sb at 1.7 Å", "on_the_relaxed_bare_face": "each element's outermost atom lies at a depth of 0.0 Å for S, 0.6 Å for Cu and 1.6 Å for Sb", "hse06_gap_eV": 1.64, "r2scan_rvv10_gap_without_spin_orbit_coupling_eV": 1.0, "spin_orbit_coupling_included": true, "bare_ionisation_energy_eV": 5.86, "bare_electron_affinity_eV": 4.22}, "film": {"formula": "Ti", "space_group": "P6_3/mmc", "lattice_lengths_A": [2.93, 2.93, 4.638], "face": "(0001)", "cells_in_the_ending": 1, "outer_planes_before_relaxing": "Ti, Ti at 2.3 Å", "note": "The lattice lengths are the unstrained crystal's, and the bare levels the strained film's.", "bare_work_function_eV": 4.62}, "fit": "12 cells of Ti(0001) on 4 of CuSbS₂(001), with [11-20] along [100], in 91.1 Å² and 188 atoms; the film is strained by +3.1% and −1.0% in the plane and −0.8% along its normal", "values": {"electron_barrier_eV": 0.5, "hole_barrier_eV": 1.14, "work_of_separation_J_per_m2": 3.44, "shortest_distance_across_A": 2.28, "interface_dipole_eV": -0.1}, "standard_errors": {}, "definitions": {"electron_barrier_eV": "The substrate's conduction edge less the Fermi level.", "hole_barrier_eV": "The Fermi level less the substrate's valence edge.", "work_of_separation_J_per_m2": "The energy to part the interface into two relaxed slabs, with the film still strained.", "shortest_distance_across_A": "The shortest distance between an atom of the substrate and one of the film.", "interface_dipole_eV": "How far joining raises the film's levels against the substrate's, from where a common vacuum level puts them."}, "search": ["the learned potential PET-MAD, with D3's dispersion, relaxed 32 placings of 2 pairs of endings, and has a work of separation of 3.66 J/m² for this one", "CuSbS₂ ends, before relaxing and in one cell of its face, in CuS, S at 1.2 Å, Sb at 1.7 Å", "Ti ends, before relaxing and in one cell of its face, in Ti, Ti at 2.3 Å"], "other_endings": ["in the same DFT with CuSbS₂ ending in Sb, S at 0.5 Å, CuS at 1.6 Å, which ranks 0.17 J/m² behind: electron barrier 0.63 eV, hole barrier 1.01 eV, dipole +0.53 eV and work of separation 3.27 J/m², with a bare ionisation energy of 5.10 eV for CuSbS₂ and Ti–S nearest across (its joined cell's furthest atom, of S, moved 2.64 Å; less sure, for a rearranged joined cell and the start of a reaction or of mixing)"], "bonding": "shortest distance across 2.28 Å (Ti–S, the film's atom first); contacts within 1.17 times their covalent radii and 0.7 Å of both atoms' shortest: Ti–S 22.0 per nm² at 2.28–3.00 Å, Ti–Cu 8.8 per nm² at 2.56–3.07 Å, Ti–Sb 3.3 per nm² at 2.82–3.02 Å", "structure": {"cell_A": [[0.0, 6.042, 0.0], [-15.075, 0.0, 0.0], [0.0, 0.0, 51.2]], "symbols": "S Cu S Sb Sb S Cu S S Cu S Sb Sb S Cu S S Cu S Sb Sb S Cu S S Cu S Sb Sb S Cu S S Cu S Sb Sb S Cu S S Cu S Sb Sb S Cu S S Cu S Sb Sb S Cu S S Cu S Sb Sb S Cu S S Cu S Sb Sb S Cu S S Cu S Sb Sb S Cu S S Cu S Sb Sb S Cu S S Cu S Sb Sb S Cu S S Cu S Sb Sb S Cu S S Cu S Sb Sb S Cu S S Cu S Sb Sb S Cu S S Cu S Sb Sb S Cu S Ti Ti Ti Ti Ti Ti Ti Ti Ti Ti Ti Ti Ti Ti Ti Ti Ti Ti Ti Ti Ti Ti Ti Ti Ti Ti Ti Ti Ti Ti Ti Ti Ti Ti Ti Ti Ti Ti Ti Ti Ti Ti Ti Ti Ti Ti Ti Ti Ti Ti Ti Ti Ti Ti Ti Ti Ti Ti Ti Ti", "substrate_atoms": 128, "positions_from_the_learned_potential_A": [[-10.37, 2.34, 6.53], [-10.36, 4.45, 7.19], [-8.48, 5.47, 7.62], [-8.48, 1.81, 8.17], [-10.37, 4.44, 10.15], [-10.36, 0.79, 10.61], [-8.48, 1.51, 11.68], [-8.48, 3.78, 11.77], [-8.48, 0.76, 13.83], [-8.48, 4.53, 13.92], [-10.36, 3.77, 15.0], [-10.36, 1.37, 15.49], [-8.48, 4.67, 17.32], [-8.48, 2.27, 17.8], [-10.36, 1.52, 18.89], [-10.36, 5.28, 18.97], [-10.36, 2.26, 21.04], [-10.36, 4.54, 21.13], [-8.48, 5.29, 22.21], [-8.48, 1.65, 22.69], [-10.36, 4.39, 24.53], [-10.36, 0.75, 25.01], [-8.48, 1.51, 26.09], [-8.48, 3.78, 26.18], [-8.48, 0.76, 28.25], [-8.48, 4.53, 28.33], [-10.36, 3.68, 29.18], [-10.38, 1.24, 29.88], [-6.65, 4.88, 31.83], [-8.61, 2.25, 31.78], [-9.33, 1.56, 33.8], [-9.09, 5.25, 34.17], [-6.6, 2.34, 6.53], [-6.59, 4.45, 7.19], [-4.71, 5.47, 7.62], [-4.71, 1.81, 8.17], [-6.6, 4.44, 10.15], [-6.6, 0.79, 10.61], [-4.71, 1.51, 11.68], [-4.71, 3.78, 11.77], [-4.71, 0.76, 13.83], [-4.71, 4.53, 13.92], [-6.6, 3.77, 15.0], [-6.6, 1.37, 15.49], [-4.71, 4.67, 17.32], [-4.71, 2.27, 17.8], [-6.6, 1.52, 18.89], [-6.6, 5.28, 18.97], [-6.6, 2.26, 21.04], [-6.6, 4.54, 21.13], [-4.71, 5.29, 22.21], [-4.71, 1.65, 22.69], [-6.6, 4.39, 24.53], [-6.6, 0.75, 25.01], [-4.71, 1.51, 26.09], [-4.71, 3.78, 26.18], [-4.71, 0.76, 28.25], [-4.71, 4.53, 28.33], [-6.57, 3.86, 29.36], [-6.61, 1.42, 29.93], [-3.89, 5.04, 33.09], [-3.48, 2.14, 33.97], [-7.07, 2.94, 33.48], [-6.31, 0.72, 34.01], [-2.83, 2.34, 6.53], [-2.82, 4.45, 7.19], [-0.94, 5.47, 7.62], [-0.94, 1.81, 8.17], [-2.83, 4.44, 10.15], [-2.83, 0.79, 10.61], [-0.94, 1.51, 11.68], [-0.94, 3.78, 11.77], [-0.94, 0.76, 13.83], [-0.94, 4.53, 13.92], [-2.83, 3.77, 15.0], [-2.83, 1.37, 15.49], [-0.94, 4.67, 17.32], [-0.94, 2.27, 17.8], [-2.83, 1.52, 18.89], [-2.83, 5.28, 18.97], [-2.83, 2.26, 21.04], [-2.83, 4.54, 21.13], [-0.94, 5.29, 22.21], [-0.94, 1.65, 22.69], [-2.83, 4.39, 24.53], [-2.83, 0.75, 25.01], [-0.94, 1.51, 26.09], [-0.94, 3.78, 26.18], [-0.94, 0.76, 28.25], [-0.94, 4.53, 28.33], [-2.85, 3.73, 29.27], [-2.82, 1.32, 29.85], [-1.65, 4.5, 31.4], [-14.58, 3.82, 33.52], [-1.39, 2.63, 33.13], [-0.95, 0.45, 33.93], [-14.13, 2.34, 6.53], [-14.13, 4.45, 7.19], [-12.25, 5.47, 7.62], [-12.25, 1.81, 8.17], [-14.14, 4.44, 10.15], [-14.13, 0.79, 10.61], [-12.25, 1.51, 11.68], [-12.25, 3.78, 11.77], [-12.25, 0.76, 13.83], [-12.25, 4.53, 13.92], [-14.13, 3.77, 15.0], [-14.13, 1.37, 15.49], [-12.25, 4.67, 17.32], [-12.25, 2.27, 17.8], [-14.13, 1.52, 18.89], [-14.13, 5.28, 18.97], [-14.13, 2.26, 21.04], [-14.13, 4.54, 21.13], [-12.25, 5.29, 22.21], [-12.25, 1.65, 22.69], [-14.13, 4.39, 24.53], [-14.13, 0.75, 25.01], [-12.25, 1.51, 26.09], [-12.25, 3.78, 26.18], [-12.25, 0.76, 28.25], [-12.25, 4.53, 28.33], [-14.12, 3.81, 29.42], [-14.1, 1.47, 29.91], [-9.73, 4.59, 31.5], [-11.19, 3.01, 33.9], [-13.28, 2.07, 33.35], [-12.49, 0.07, 33.77], [-4.41, 0.24, 44.67], [-5.19, 1.75, 42.52], [-4.43, 0.25, 40.18], [-5.1, 1.8, 37.84], [-4.43, 0.36, 35.47], [-6.93, 1.75, 44.67], [-7.7, 3.26, 42.52], [-6.94, 1.76, 40.18], [-7.74, 3.47, 37.89], [-7.05, 1.94, 35.84], [-4.41, 3.26, 44.67], [-5.19, 4.78, 42.52], [-4.43, 3.27, 40.18], [-5.25, 4.83, 37.8], [-4.55, 3.46, 35.55], [-6.93, 4.77, 44.67], [-7.7, 0.24, 42.52], [-6.94, 4.78, 40.18], [-7.62, 0.29, 37.97], [-7.03, 4.93, 35.45], [-9.44, 0.24, 44.67], [-10.21, 1.75, 42.52], [-9.45, 0.25, 40.18], [-10.22, 1.95, 38.0], [-9.49, 0.37, 36.1], [-11.95, 1.75, 44.67], [-12.72, 3.26, 42.52], [-11.96, 1.76, 40.18], [-12.75, 3.29, 37.86], [-11.91, 1.58, 35.65], [-9.44, 3.26, 44.67], [-10.21, 4.78, 42.52], [-9.45, 3.27, 40.18], [-10.3, 4.78, 37.98], [-9.48, 3.34, 35.66], [-11.95, 4.77, 44.67], [-12.72, 0.24, 42.52], [-11.96, 4.78, 40.18], [-12.7, 0.21, 37.84], [-11.88, 4.65, 35.55], [-14.46, 0.24, 44.67], [-0.16, 1.75, 42.52], [-14.48, 0.25, 40.18], [-0.13, 1.57, 37.89], [-14.3, 5.96, 35.39], [-1.9, 1.75, 44.67], [-2.67, 3.26, 42.52], [-1.91, 1.76, 40.18], [-2.69, 3.25, 37.82], [-1.91, 1.67, 35.71], [-14.46, 3.26, 44.67], [-0.16, 4.78, 42.52], [-14.48, 3.27, 40.18], [-0.23, 4.67, 37.72], [-14.52, 2.97, 35.67], [-1.9, 4.77, 44.67], [-2.67, 0.24, 42.52], [-1.91, 4.78, 40.18], [-2.71, 0.09, 37.79], [-1.94, 4.72, 35.37]], "relaxed_positions_A": [[-10.37, 2.34, 6.53], [-10.36, 4.45, 7.19], [-8.48, 5.47, 7.62], [-8.48, 1.81, 8.17], [-10.37, 4.44, 10.15], [-10.36, 0.79, 10.61], [-8.48, 1.51, 11.68], [-8.48, 3.78, 11.77], [-8.48, 0.76, 13.83], [-8.48, 4.53, 13.92], [-10.36, 3.77, 15.0], [-10.36, 1.37, 15.49], [-8.48, 4.67, 17.32], [-8.48, 2.27, 17.8], [-10.36, 1.52, 18.89], [-10.36, 5.28, 18.97], [-10.36, 2.26, 21.04], [-10.36, 4.54, 21.13], [-8.48, 5.29, 22.21], [-8.48, 1.65, 22.69], [-10.36, 4.39, 24.53], [-10.36, 0.75, 25.01], [-8.48, 1.51, 26.09], [-8.48, 3.78, 26.18], [-8.48, 0.76, 28.25], [-8.48, 4.53, 28.33], [-10.36, 3.71, 29.19], [-10.39, 1.24, 30.01], [-6.62, 4.83, 31.9], [-8.63, 2.24, 31.77], [-9.29, 1.51, 33.78], [-8.99, 5.18, 34.15], [-6.6, 2.34, 6.53], [-6.59, 4.45, 7.19], [-4.71, 5.47, 7.62], [-4.71, 1.81, 8.17], [-6.6, 4.44, 10.15], [-6.6, 0.79, 10.61], [-4.71, 1.51, 11.68], [-4.71, 3.78, 11.77], [-4.71, 0.76, 13.83], [-4.71, 4.53, 13.92], [-6.6, 3.77, 15.0], [-6.6, 1.37, 15.49], [-4.71, 4.67, 17.32], [-4.71, 2.27, 17.8], [-6.6, 1.52, 18.89], [-6.6, 5.28, 18.97], [-6.6, 2.26, 21.04], [-6.6, 4.54, 21.13], [-4.71, 5.29, 22.21], [-4.71, 1.65, 22.69], [-6.6, 4.39, 24.53], [-6.6, 0.75, 25.01], [-4.71, 1.51, 26.09], [-4.71, 3.78, 26.18], [-4.71, 0.76, 28.25], [-4.71, 4.53, 28.33], [-6.57, 3.84, 29.39], [-6.65, 1.42, 29.94], [-3.83, 4.97, 33.12], [-3.45, 2.1, 33.89], [-7.14, 2.89, 33.52], [-6.26, 0.64, 34.01], [-2.83, 2.34, 6.53], [-2.82, 4.45, 7.19], [-0.94, 5.47, 7.62], [-0.94, 1.81, 8.17], [-2.83, 4.44, 10.15], [-2.83, 0.79, 10.61], [-0.94, 1.51, 11.68], [-0.94, 3.78, 11.77], [-0.94, 0.76, 13.83], [-0.94, 4.53, 13.92], [-2.83, 3.77, 15.0], [-2.83, 1.37, 15.49], [-0.94, 4.67, 17.32], [-0.94, 2.27, 17.8], [-2.83, 1.52, 18.89], [-2.83, 5.28, 18.97], [-2.83, 2.26, 21.04], [-2.83, 4.54, 21.13], [-0.94, 5.29, 22.21], [-0.94, 1.65, 22.69], [-2.83, 4.39, 24.53], [-2.83, 0.75, 25.01], [-0.94, 1.51, 26.09], [-0.94, 3.78, 26.18], [-0.94, 0.76, 28.25], [-0.94, 4.53, 28.33], [-2.85, 3.75, 29.28], [-2.82, 1.36, 29.88], [-1.56, 4.42, 31.43], [-14.55, 3.83, 33.56], [-1.32, 2.62, 33.24], [-0.86, 0.43, 33.93], [-14.13, 2.34, 6.53], [-14.13, 4.45, 7.19], [-12.25, 5.47, 7.62], [-12.25, 1.81, 8.17], [-14.14, 4.44, 10.15], [-14.13, 0.79, 10.61], [-12.25, 1.51, 11.68], [-12.25, 3.78, 11.77], [-12.25, 0.76, 13.83], [-12.25, 4.53, 13.92], [-14.13, 3.77, 15.0], [-14.13, 1.37, 15.49], [-12.25, 4.67, 17.32], [-12.25, 2.27, 17.8], [-14.13, 1.52, 18.89], [-14.13, 5.28, 18.97], [-14.13, 2.26, 21.04], [-14.13, 4.54, 21.13], [-12.25, 5.29, 22.21], [-12.25, 1.65, 22.69], [-14.13, 4.39, 24.53], [-14.13, 0.75, 25.01], [-12.25, 1.51, 26.09], [-12.25, 3.78, 26.18], [-12.25, 0.76, 28.25], [-12.25, 4.53, 28.33], [-14.11, 3.82, 29.41], [-14.08, 1.47, 29.87], [-9.78, 4.68, 31.44], [-11.2, 3.02, 33.94], [-13.3, 2.02, 33.45], [-12.43, 0.07, 33.83], [-4.42, 0.19, 44.69], [-5.2, 1.71, 42.53], [-4.44, 0.2, 40.19], [-5.07, 1.73, 37.86], [-4.41, 0.29, 35.51], [-6.94, 1.7, 44.69], [-7.71, 3.22, 42.53], [-6.95, 1.71, 40.19], [-7.72, 3.38, 37.91], [-7.04, 1.84, 35.86], [-4.42, 3.21, 44.69], [-5.2, 4.73, 42.53], [-4.44, 3.22, 40.19], [-5.25, 4.77, 37.83], [-4.52, 3.36, 35.59], [-6.94, 4.72, 44.69], [-7.71, 0.19, 42.53], [-6.95, 4.73, 40.19], [-7.63, 0.18, 37.98], [-6.97, 4.83, 35.48], [-9.45, 0.19, 44.69], [-10.22, 1.71, 42.53], [-9.46, 0.2, 40.19], [-10.2, 1.88, 38.0], [-9.48, 0.32, 36.03], [-11.96, 1.7, 44.69], [-12.73, 3.22, 42.53], [-11.97, 1.71, 40.19], [-12.77, 3.27, 37.91], [-11.91, 1.61, 35.73], [-9.45, 3.21, 44.69], [-10.22, 4.73, 42.53], [-9.46, 3.22, 40.19], [-10.3, 4.72, 37.97], [-9.44, 3.3, 35.67], [-11.96, 4.72, 44.69], [-12.73, 0.19, 42.53], [-11.97, 4.73, 40.19], [-12.68, 0.19, 37.92], [-11.93, 4.64, 35.61], [-14.47, 0.19, 44.69], [-0.17, 1.71, 42.53], [-14.49, 0.2, 40.19], [-0.13, 1.6, 37.91], [-14.29, 6.06, 35.54], [-1.91, 1.7, 44.69], [-2.68, 3.22, 42.53], [-1.92, 1.71, 40.19], [-2.67, 3.27, 37.8], [-1.9, 1.63, 35.73], [-14.47, 3.21, 44.69], [-0.17, 4.73, 42.53], [-14.49, 3.22, 40.19], [-0.24, 4.72, 37.8], [-14.52, 3.02, 35.71], [-1.91, 4.72, 44.69], [-2.68, 0.19, 42.53], [-1.92, 4.73, 40.19], [-2.72, 0.05, 37.83], [-1.89, 4.72, 35.4]], "largest_force_eV_per_A": 0.063}, "notes_on_the_results": {"warnings": ["The joined cell has rearranged, moving an atom of S in CuSbS₂ by 2.5 Å, and another search could end elsewhere.", "The crystals have begun to react or mix, and the values include that. These atoms have lost at least half of their shortest bonds to their own crystal, and are bonded to the other: 3 S of CuSbS₂ (from Sb to Ti)."]}, "run_times": ["structure search with the learned potential PET-MAD and D3 (188 atoms): 565 s on 16 vCPUs (AMD EPYC).", "r²SCAN+rVV10 potentials and edges of a bulk crystal in our DFT code (16 atoms): 7 s on 16 vCPUs (AMD EPYC).", "HSE06 band edges of a bulk crystal in our DFT code (16 atoms): 11 s on 16 vCPUs (AMD EPYC).", "r²SCAN+rVV10 relaxation of a slab in our DFT code, 5 runs (60 to 188 atoms): 154 to 3,167 s each on 16 vCPUs (AMD EPYC, Intel Xeon).", "r²SCAN+rVV10 single point of a slab in our DFT code, 2 runs (188 atoms): 329 to 525 s each on 60 vCPUs (Intel Xeon).", "r²SCAN+rVV10 single point of a slab in our DFT code, 3 runs (60 to 128 atoms): 76 to 206 s each on 16 vCPUs (AMD EPYC, Intel Xeon)."]}